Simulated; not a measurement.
{"property": "migration barrier, by several methods", "host": "GaAs", "host_structure": "zinc-blende", "defect": "interstitial V", "charge": 2, "unpaired_electrons": 3, "definition": "The highest point of the lowest path that was found on which the guest can travel without end in at least one direction, counted from the defect's lowest form (a form is a relaxed local minimum), at a fixed charge and spin. As for diffusion in equilibrium, the path needn't pass through that form, though a guest that starts there has to get out of it first. The guest may take a host atom's site while that atom stays beside it (within 3.3 Å for the lowest form, unless the path has a lower one, and about 4.7 Å on the way, or 0.3 Å more in the larger cell). It leaves out the energy to form the defect, and any trapping at others. That path is r²SCAN's, for travel in all three dimensions. A rough first look in r²SCAN tried the charges +2, +1 and 0. This one was taken as the lowest of those over part of the gap. It needn't be the stable one at a given Fermi level.", "in_every_method": "The structures are r²SCAN's, in fixed supercells on the host's r²SCAN lattice, and the other methods' values are at those. A method shares the doubts of those that it builds on. There is no zero-point, thermal or spin–orbit term, and the two functionals have no added dispersion term. The number of unpaired electrons is held. A charged cell has a uniform background, and no correction, which would nearly cancel in a barrier.", "check_against_measurements": "The measured barriers were of guests and vacancies, mostly in silicon, all under 2.1 eV, and none of a halogen. RPA+ and CCSD(T) came no nearer than r²SCAN. The search can miss a lower form or path, which no later method would mend, and a measured barrier can include trapping or be along a harder direction.", "methods": [{"method": "r²SCAN", "program": "dft", "how": "Plane-wave PAW DFT, on the host's r²SCAN lattice, with the supercell fixed and all atoms free. Forms were relaxed from many starts and joined by climbing-image elastic bands, in r²SCAN at 420 eV, in 64 sites with 2×2×2 k-points. The search then went on from its low forms and hops in 216 sites with one mean-value k-point. In all it took 98 relaxations and 38 bands in r²SCAN. r²SCAN's barrier is from single points on the deciding structures, at 520 eV with 2×2×2 k-points. Those runs were made earlier, and aren't among the times below.", "known_error": "It missed 20 measured barriers in covalent semiconductors by 0.11 eV on average (at worst 0.75 too low).", "barrier_eV": 1.44}, {"method": "HSE06", "program": "dft", "how": "r²SCAN's value, plus the change from r²SCAN to HSE06 in self-consistent single points, in 64 sites at 520 eV with 2×2×2 k-points.", "known_error": "It missed 20 measured barriers in covalent semiconductors by 0.14 eV on average (at worst 0.76 too low).", "barrier_eV": 1.5}, {"method": "RPA+ on r²SCAN's orbitals", "program": "dft", "how": "r²SCAN's value, plus the change from r²SCAN to exact exchange with random-phase correlation and a local short-range correction, evaluated once on r²SCAN's orbitals. That is for the whole cell of 64 sites at 500 eV, without the cores' correlation, at the one k-point (½, ½, 0).", "known_error": "It missed 19 measured barriers in covalent semiconductors by 0.11 eV on average (at worst 0.78 too low). Another k-point moved its change by up to 0.24 eV in a test with a small gap, and by 0.03 or less in four others.", "barrier_eV": 1.47, "each_run_with_its_scf": ["41.9 minutes on 60 vCPUs, with 34 GiB", "63.6 minutes on 60 vCPUs, with 34 GiB"]}, {"method": "RPA+ on HSE06's orbitals", "program": "dft", "how": "HSE06's value, plus the change from HSE06 to exact exchange with random-phase correlation and a local short-range correction, evaluated once on HSE06's orbitals. That is for the whole cell of 64 sites at 500 eV, without the cores' correlation, at the one k-point (½, ½, 0).", "known_error": "It missed 20 measured barriers in covalent semiconductors by 0.11 eV on average (at worst 0.77 too low). Other k-points moved its change by up to 0.05 eV in five hops in Si and Ge.", "barrier_eV": 1.47, "each_run_with_its_scf": ["65.0 minutes on 60 vCPUs, with 48 GiB", "80.2 minutes on 60 vCPUs, with 48 GiB"]}, {"method": "CCSD(T) embedded in RPA+", "program": "dft", "how": "The value in RPA+ on HSE06's orbitals, plus the change when coupled cluster with singles, doubles and perturbative triples replaces it for a region around the defect, in the same cell and at the same k-point. It keeps about 8 to 11 virtual natural orbitals for each occupied one, with an MP2 correction for more. The rest of the crystal stays in RPA+.", "known_error": "It missed 20 measured barriers in covalent semiconductors by 0.11 eV on average (at worst 0.73 too low). A larger region or more virtual orbitals moved it by up to 0.03 eV in five simple closed-shell hops.", "why_null": "It wasn't run, since a region of whole shells, with all the nearest neighbours of the atoms that change, would have over about 33 occupied orbitals, the limit that was set for these machines' memory.", "barrier_eV": null}], "structures": {"about": "r²SCAN's places in the smaller cell, in Å, of the atoms near the change, at the minimum and then at the saddle, where like atoms are paired by nearness. The saddle needn't lie beside the minimum, so the arrows needn't show a single hop, and an atom's periodic image may be nearer to the guest than the place that is shown.", "unit_cell_ang": [[5.667, 0.0, 0.0], [0.0, 5.667, 0.0], [0.0, 0.0, 5.667]], "supercell_ang": [[0.0, -11.334, 0.0], [-11.334, 0.0, 0.0], [0.0, 0.0, -11.334]], "atoms": ["V 0.00 0.00 0.00 → 0.69 0.69 0.69", "As 0.00 0.00 2.82 → -0.02 -0.02 2.91", "As 0.00 2.82 0.00 → -0.09 2.96 0.00", "As 2.82 0.00 0.00 → 2.97 -0.09 0.00", "Ga 1.52 1.53 -1.54 → 1.47 1.47 -1.62", "Ga 1.53 -1.53 1.52 → 1.56 -1.65 1.45", "Ga -1.53 1.53 1.53 → -1.66 1.56 1.45", "Ga -1.53 -1.53 -1.53 → -1.40 -1.40 -1.41", "As -2.82 0.00 0.00 → -2.85 0.01 -0.01", "As 0.00 -2.82 -0.01 → 0.01 -2.85 -0.01", "As 0.00 0.00 -2.82 → -0.01 -0.01 -2.87"]}, "run_times": ["r²SCAN single point, in the DFT code, 2 runs (65 atoms): 73 to 74 s each on 16 vCPUs (AMD EPYC).", "HSE06 single point, in the DFT code, 2 runs (65 atoms): 399 to 1,088 s each on 16 vCPUs (AMD EPYC).", "RPA+ single point on r²SCAN's orbitals, in the DFT code, 2 runs (65 atoms): 2,514 to 3,820 s each on 60 vCPUs (Intel Xeon).", "RPA+ single point on HSE06's orbitals, in the DFT code, 2 runs (65 atoms): 3,898 to 4,813 s each on 60 vCPUs (Intel Xeon)."]}